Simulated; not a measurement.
{"series": "Adsorption of HfCp(NMe2)3 on Si(111)", "what_changes": "how the surface is ended", "about": "These values are gathered from the members' own records, and the series may have further members that aren't given here. A pair of members is compared in the methods that have both. The methods disagree on it if two put it in opposite orders, each by more than any stated margin, and it's otherwise too close to tell if one is within that margin. Signs are counted likewise. A percentage is null where the mean size is within the margin. Agreement between methods doesn't show that they're right.", "quantities": [{"quantity": "adsorption energy, in eV", "methods_and_checks": ["Plane-wave PAW DFT, with one adsorbate in a periodic slab's cell. A learned potential proposed the poses, r²SCAN+rVV10 relaxed the best, and the other functionals took its lowest structure, which they relaxed again on metals and left as it was elsewhere, so another form may be lower in them. Each value is for the lowest structure found in which the adsorbate stays whole, counted from the clean slab and the free adsorbate, and is negative for binding. A member that reacted in every start, or in effect in its lowest structure, is missing. Reactions weren't searched for and no barrier was calculated, so a member with no remark on a lower product may be only metastable too. Members can also differ in their cell, as each one's coverage shows, and unlike surfaces in their slab's thickness and in how fully they're ended."], "members": [{"member": "Si(111), with one CH₃ on each top Si atom", "note": "0.9 per nm²; no bond to the surface; its class is unchecked against measurements", "r²SCAN+rVV10": -0.57, "rev-vdW-DF2": -0.51, "RPBE-D3": -0.54, "HSE06-D3": -0.6, "ωB97M-V": -0.67}, {"member": "Si(111), with one Cl on each top Si atom", "note": "0.9 per nm²; no bond to the surface; its class is unchecked against measurements; its own record has a doubt", "r²SCAN+rVV10": -0.6, "rev-vdW-DF2": -0.55, "RPBE-D3": -0.57, "HSE06-D3": -0.66}, {"member": "Si(111), with one H on each top Si atom", "note": "0.9 per nm²; no bond to the surface; its class is unchecked against measurements", "r²SCAN+rVV10": -0.56, "rev-vdW-DF2": -0.56, "RPBE-D3": -0.57, "HSE06-D3": -0.73, "ωB97M-V": -0.7}], "agreement": {"margin": 0.05, "all methods": {"on_each_member's_sign": {"agree": 3, "disagree": 0}, "on_each_pair's_order": {"agree": 0, "disagree": 0, "too_close_to_tell": 3}}, "rev-vdW-DF2 against r²SCAN+rVV10": {"on_each_member's_sign": {"agree": 3, "disagree": 0}, "on_each_pair's_order": {"agree": 0, "disagree": 0, "too_close_to_tell": 3}, "mean_difference": 0.0367, "mean_absolute_difference_as_percent_of_the_mean_size": 6.4, "mean_absolute_difference_in_changes_between_members_as_percent_of_their_mean_size": null}, "RPBE-D3 against r²SCAN+rVV10": {"on_each_member's_sign": {"agree": 3, "disagree": 0}, "on_each_pair's_order": {"agree": 0, "disagree": 0, "too_close_to_tell": 3}, "mean_difference": 0.0167, "mean_absolute_difference_as_percent_of_the_mean_size": 4.0, "mean_absolute_difference_in_changes_between_members_as_percent_of_their_mean_size": null}, "HSE06-D3 against r²SCAN+rVV10": {"on_each_member's_sign": {"agree": 3, "disagree": 0}, "on_each_pair's_order": {"agree": 0, "disagree": 0, "too_close_to_tell": 3}, "mean_difference": -0.0867, "mean_absolute_difference_as_percent_of_the_mean_size": 15.0, "mean_absolute_difference_in_changes_between_members_as_percent_of_their_mean_size": null}, "ωB97M-V against r²SCAN+rVV10": {"on_each_member's_sign": {"agree": 2, "disagree": 0}, "on_each_pair's_order": {"agree": 0, "disagree": 0, "too_close_to_tell": 1}, "mean_difference": -0.12, "mean_absolute_difference_as_percent_of_the_mean_size": 21.2, "mean_absolute_difference_in_changes_between_members_as_percent_of_their_mean_size": null}}}]}